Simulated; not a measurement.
{"formula": "Y4Mg7Ge6", "space_group": "C2/m", "property": "magnetic ground state among collinear orders", "method": {"name": "r²SCAN", "program": "dft", "known_error": "On metals with no moment on V to Ni or in an f shell in our tests, it told rightly whether a magnet has a net moment or is an antiferromagnet in 4 of 7, gave moments to 7 of 18 that have no magnetic order, and made weak magnets' moments several times too large. Its competing phases and elements may have used any of our builds. Put on one zero, their energies agreed within 0.13 meV per atom in nine of ten, but about one magnetic run in fifty ended in another state."}, "notes": ["The moments are spins alone, and a site's is that within a sphere whose radius is about 0.4 of its atom's shortest bond.", "A label such as Y2 counts that element's sites, in the structure's order.", "The polarisation is averaged over about 0.1 eV."], "caution": "Some of these results are doubtful; see the notes after them.", "structure": {"cell": {"a": 16.334, "b": 4.337, "c": 12.309, "beta": 122.06}, "sites": [["Y", "4i", 0.1314, 0, 0.3395], ["Y", "4i", 0.2326, 0, 0.1126], ["Mg", "2a", 0, 0, 0], ["Mg", "4i", 0.19, 0, 0.6517], ["Mg", "4i", 0.4365, 0, 0.1014], ["Mg", "4i", 0.4585, 0, 0.3598], ["Ge", "4i", 0.112, 0, 0.8149], ["Ge", "4i", 0.3515, 0, 0.482], ["Ge", "4i", 0.3774, 0, 0.8443]], "relaxed_in": "r²SCAN", "starting_structure": "a guess, made by putting other elements into another crystal's structure, and relaxing or resizing it with learned potentials"}, "values": {"magnetic_order": "ferromagnetic", "kind_of_order_is_decided_in_this_method": false, "net_moment_μB_per_formula_unit": 0.73, "magnetisation_T": 0.023, "site_moments_μB": {"Y2": 0.1}, "spin_polarisation_at_fermi_level_percent": 15, "list_of_orders": [{"order": "parallel spins", "energy_meV_per_magnetic_atom": 0}, {"order": "no moments", "energy_meV_per_magnetic_atom": 5.1}]}, "ground_state": {"method": "r²SCAN", "program": "dft", "energy_above_hull_meV_per_atom": 32}, "notes_on_the_results": {"notes": ["By their coarse meshes of k-points, the list's energies can be several meV off.", "The magnetic order is undecided, since the lowest states are too close to rank with confidence. One of them has no moments, and the values are for another. DFT often gives a metal weak moments that the real one lacks, so this one's may not be real.", "No state is clearly lower than this one, of those found from seven collinear starts. The list's distances and energies, per magnetic atom, are from rougher runs with fewer k-points, on the structure relaxed from parallel spins. With the full k-points, and relaxed only where that promised a gain, the best other state lies 2.1 meV per magnetic atom higher. Most of the moment lies outside the spheres of the atoms that count as magnetic, so these energies aren't couplings between those atoms' spins. One rougher run, whose opposed spins are slight within the atomic spheres, ended 3.7 meV per magnetic atom above parallel spins, and isn't counted among the other states. The atoms that count as magnetic here are half of the Y."]}}